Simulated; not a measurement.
{"series": "Crystals of Br and V", "what_changes": "the composition, and with it the structure", "about": "These values are gathered from the members' own records, and the series may have further members that aren't given here. A pair of members is compared in the methods that have both. The methods disagree on it if two put it in opposite orders, each by more than any stated margin, and it's otherwise too close to tell if one is within that margin. Signs are counted likewise. A percentage is null where the mean size is within the margin. Agreement between methods doesn't show that they're right.", "quantities": [{"quantity": "the static energy of formation from the elements, in eV an atom", "methods_and_checks": ["Plane-wave PAW DFT, with no Hubbard U or spin–orbit coupling. rev-vdW-DF2 made the structures, and the other functionals are single points on those. Each energy had a search for lower electronic states, and is extrapolated to no smearing. optB88-vdW is close kin to rev-vdW-DF2, so their agreement shows little, and RPBE has no dispersion, which leaves layered and molecular crystals strained or unbound. Br is counted from the free molecule. This sort of solid hasn't been checked against measurements here."], "members": [{"member": "VBr3 in R-3 (148)", "rev-vdW-DF2": -1.128, "r²SCAN+rVV10": -1.402, "optB88-vdW": -1.215, "RPBE": -0.873}, {"member": "VBr2 in C2/m (12)", "rev-vdW-DF2": -1.057, "r²SCAN+rVV10": -1.5, "optB88-vdW": -1.164, "RPBE": -0.864}], "agreement": {"margin": 0.01, "all methods": {"on_each_member's_sign": {"agree": 2, "disagree": 0}, "on_each_pair's_order": {"agree": 0, "disagree": 1}}, "r²SCAN+rVV10 against rev-vdW-DF2": {"on_each_member's_sign": {"agree": 2, "disagree": 0}, "on_each_pair's_order": {"agree": 0, "disagree": 1}, "mean_difference": -0.359, "mean_absolute_difference_as_percent_of_the_mean_size": 32.8, "mean_absolute_difference_in_changes_between_members_as_percent_of_their_mean_size": 238.0}, "optB88-vdW against rev-vdW-DF2": {"on_each_member's_sign": {"agree": 2, "disagree": 0}, "on_each_pair's_order": {"agree": 1, "disagree": 0}, "mean_difference": -0.097, "mean_absolute_difference_as_percent_of_the_mean_size": 8.9, "mean_absolute_difference_in_changes_between_members_as_percent_of_their_mean_size": 28.2}, "RPBE against rev-vdW-DF2": {"on_each_member's_sign": {"agree": 2, "disagree": 0}, "on_each_pair's_order": {"agree": 0, "disagree": 0, "too_close_to_tell": 1}, "mean_difference": 0.224, "mean_absolute_difference_as_percent_of_the_mean_size": 20.5, "mean_absolute_difference_in_changes_between_members_as_percent_of_their_mean_size": 87.3}}}]}